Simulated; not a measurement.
{"formula": "Ba3MgPtO6", "space_group": "R-3c", "property": "elastic stiffness", "method": {"name": "r²SCAN, from the stresses under strains of about 1% with the atoms relaxed, at 0 K", "program": "dft", "known_error": "In our tests of r²SCAN on semiconductors and insulators without moments, the bulk modulus was typically 6% from the measured one (167 crystals), and the shear modulus 4%, mostly too high (57)."}, "notes": ["The constants are the independent ones, in Voigt's notation, with x along a and y in the plane of a and b.", "The first three moduli are a polycrystal's, as Hill's means of Reuss's and Voigt's bounds, and they give the sound speeds and the Debye temperature. The hydrostatic bulk modulus is a single crystal's, in the limit of zero pressure. The minimum conductivity is Cahill's estimate of what vibrations alone would carry in the same solid fully disordered, at high temperature, and isn't the crystal's.", "An elastically stable crystal can still have unstable vibrations.", "The values leave out spin–orbit coupling.", "The remaining notes are on the crystal's structure and ground state.", "In our tests on compounds of Rh, Ir, Pd, Pt or Au with oxygen or a halogen, the gap in r²SCAN was typically 30 to 50% narrower than HSE06's, which may itself be too wide.", "With spin–orbit coupling a gap in r²SCAN is usually too narrow, so it needn't be nearer the real one than the gap without."], "structure": {"cell": {"a": 10.156, "c": 11.356}, "sites": [["Ba", "18e", 0.3633, 0, 0.25], ["Mg", "6a", 0, 0, 0.25], ["Pt", "6b", 0, 0, 0], ["O", "36f", 0.0172, 0.1619, 0.3836]], "relaxed_in": "r²SCAN", "starting_structure": "a guess, made by putting other elements into another crystal's structure, and relaxing or resizing it with learned potentials"}, "values": {"bulk_modulus_GPa": 109, "shear_modulus_GPa": 52.1, "young_modulus_GPa": 135, "poisson_ratio": 0.29, "elastically_stable": true, "elastic_constants_GPa": {"C11": 186, "C12": 82.4, "C13": 56.2, "C33": 221, "C44": 42.1, "C14": 3.5}, "density_g_per_cm3": 7.14, "hydrostatic_bulk_modulus_GPa": 109, "bulk_modulus_bounds_GPa": [109, 109], "shear_modulus_bounds_GPa": [50.5, 53.7], "universal_anisotropy_index": 0.32, "bulk_over_shear_modulus": 2.09, "young_moduli_along_x_y_z_GPa": [144, 144, 197], "linear_compressibilities_along_x_y_z_per_TPa": [3.11, 3.11, 2.94], "longitudinal_sound_speed_km_per_s": 5.0, "transverse_sound_speed_km_per_s": 2.7, "mean_sound_speed_km_per_s": 3.01, "debye_temperature_K": 361, "minimum_lattice_thermal_conductivity_W_per_m_K": 0.94}, "ground_state": {"method": "r²SCAN", "program": "dft", "energy_above_hull_meV_per_atom": 0, "magnetic_order": "none"}, "run_times": {"this_property": ["r²SCAN relaxation in a fixed cell for the elastic constants, 5 runs (22 atoms, 54 k-points): from 8 s (1 step) to 19 s (4 steps) on 16 vCPUs (AMD EPYC), summing to 74 s."]}}